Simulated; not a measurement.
{"formula": "Ta7Nb3", "space_group": "P2_1/m", "property": "orbital make-up of the electronic states", "method": {"name": "r²SCAN, with Löwdin's projections of the states", "program": "our DFT code", "known_error": "In our tests on 61 crystals, our DFT code and VASP agreed within 0.05 eV on a centre and 1 point on a share nine times in ten, but another choice of orbitals often changes a share by 10 to 60% of itself, and typically moves a centre by 0.1 eV, or by 0.3 for an early metal's d and 0.7 for a metal's p."}, "notes": ["Our DFT code projects the states on free atoms' orbitals, made orthogonal by Löwdin's method, and our own script averages over energy, so counts and shares are approximate.", "A shell's centre is the mean energy of the middle 80% of its filled states, over all its element's atoms, and its marks are the means around their 10% and 90% points. Its count includes its share of the bonds, so a formally empty shell has one too.", "Energies are from the Fermi level, and states are counted down to −17 eV. A shell may have gaps between its marks, so its centre is a mean and needn't be a level. Weight in a distant band can pull a mark far out, and the centre too.", "Densities of states are of both spins, and are converged to about 5%, except beside narrow peaks and in dips. Those at the Fermi level are averaged over about 0.1 eV, so beside a steep edge they take in its tail.", "The rest of the states lies in shells that aren't named, such as most elements' outer s, or in no orbital, as between the atoms. Most metals' empty p shells aren't projected on, so their neighbours' counts and shares take in part of that weight.", "These states are calculated without spin–orbit coupling, which would split Ta 5d."], "values": {"filled_shells": {"Ta 5d": {"electrons_per_atom": 4.0, "centre_eV": -1.69, "lower_mark_eV": -3.6, "upper_mark_eV": -0.3}, "Nb 4d": {"electrons_per_atom": 4.3, "centre_eV": -1.69, "lower_mark_eV": -3.6, "upper_mark_eV": -0.3}}, "states_at_the_fermi_level_per_eV_per_atom": 1.24, "mean_states_per_eV_per_atom_in_ranges_from_the_fermi_level": {"−1.5 to 0 eV": 1.53, "−0.3 to 0 eV": 1.55, "0 to 0.3 eV": 1.11, "0 to 1.5 eV": 0.61}, "shares_at_the_fermi_level_percent": {"Ta 5d": 59, "Nb 4d": 26, "the rest": 15}, "states_at_the_fermi_level_per_eV_per_atom_of_its_element": {"Ta 5d": 1.04, "Nb 4d": 1.08}}, "structure": {"cell": {"a": 8.103, "b": 4.67, "c": 9.911, "beta": 105.9}, "sites": [["Ta", "2e", 0.0502, 0.25, 0.4001], ["Ta", "2e", 0.1525, 0.25, 0.7011], ["Ta", "2e", 0.3507, 0.25, 0.3004], ["Ta", "2e", 0.5501, 0.25, 0.9008], ["Ta", "2e", 0.7484, 0.25, 0.4979], ["Ta", "2e", 0.8511, 0.25, 0.7972], ["Ta", "2e", 0.9485, 0.25, 0.0994], ["Nb", "2e", 0.2474, 0.25, 0.0019], ["Nb", "2e", 0.4511, 0.25, 0.6005], ["Nb", "2e", 0.6504, 0.25, 0.1999]], "relaxed_in": "r²SCAN", "starting_structure": "a guess, made by putting other elements into another crystal's structure, and relaxing or resizing it with learned potentials"}, "ground_state": {"method": "r²SCAN", "program": "our DFT code", "energy_above_hull_meV_per_atom": 9, "magnetic_order": "none"}, "notes_on_the_results": {"notes": ["Within 1.5 eV of the Fermi level the density of states, per eV and atom and averaged over about 0.1 eV, is highest (2.13) at the lower end of that range. Within 1.5 eV of the Fermi level it is lowest (0.31) at +1.35 eV."]}, "run_times": {"this_property": ["Our DFT code, r²SCAN single point with density of states (20 atoms, 160 k-points, 882-point k-mesh for the density of states): 2.9 min on 16 vCPUs (Intel Xeon)."]}}